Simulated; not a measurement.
{"formula": "FrPtIO6", "space_group": "P312", "property": "Bader charges", "method": {"name": "r²SCAN, with Bader's analysis of the density", "program": "our DFT code", "known_error": "In our tests on over 100 crystals, our DFT code's and VASP's mean charges of an element differed by 0.01 e in the median, and by about 0.3 e at most, in perchlorates, where our DFT code's match a calculation with all the electrons."}, "notes": ["A Bader charge is not an oxidation state: in a salt it's usually smaller, and in an alloy it also counts how the atoms share the space.", "Our own script averages the atoms' charges, and gives any maximum of the density on a bond between two like atoms of a non-metal or metalloid to those atoms.", "The values leave out spin–orbit coupling.", "The remaining notes are on the crystal's structure and ground state.", "Nearly all the compounds of Fr from which the hull is built are copies of like elements' compounds, so a missing competing phase is likelier than usual.", "In our tests on compounds of Rh, Ir, Pd, Pt or Au with oxygen or a halogen, the gap in r²SCAN was typically 30 to 50% narrower than HSE06's, which may itself be too wide.", "With spin–orbit coupling a gap in r²SCAN is usually too narrow, so it needn't be nearer the real one than the gap without."], "values": {"mean_charges_e": {"Fr": 0.95, "Pt": 1.66, "I": 3.44, "O": -1.01}, "mean_basin_volumes_Å3": {"Fr": 42.1, "Pt": 12.9, "I": 9.1, "O": 15.1}}, "structure": {"cell": {"a": 5.195, "c": 7.032}, "sites": [["Fr", "1a", 0, 0, 0], ["Pt", "1d", "1/3", "2/3", 0.5], ["I", "1f", "2/3", "1/3", 0.5], ["O", "6l", 0.3765, 0.0144, 0.6522]], "relaxed_in": "r²SCAN", "starting_structure": "a guess, made by putting other elements into another crystal's structure, with its cell estimated from like compounds, by learned potentials and a fit to DFT's volumes"}, "ground_state": {"method": "r²SCAN", "program": "our DFT code", "energy_above_hull_meV_per_atom": 3, "magnetic_order": "none"}, "notes_on_the_results": {"notes": ["The basins leave out 6% of the cell, where the density is under 0.001 electrons per bohr³."]}, "run_times": {"this_property": ["Our DFT code, r²SCAN single point with Bader charges (9 atoms, 294 k-points): 33 s on 4 vCPUs (Intel Xeon)."]}}